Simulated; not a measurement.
{"formula": "Y3NbO7", "space_group": "P-1", "property": "effective masses", "method": {"name": "r²SCAN without spin–orbit coupling or phonons, as the bare bands' conductivity masses, averaged over each edge's carriers at 300 K", "program": "The DFT code and BoltzTraP2 26.3.1"}, "notes": ["A carrier's mass is the harmonic mean over directions.", "The distance to the next band is the least at one k-point, among the states within 0.1 eV of the edge.", "Values are capped at 50 mₑ. A heavier mass is only rough, and the interpolation's noise can make it far too light.", "Coordinates of k are in the reciprocal axes of the conventional cell.", "The remaining notes are on the crystal's structure and ground state.", "In a wide-gap oxide of Ti, V, Nb, Ta, Mo or W, the gap in r²SCAN is typically 0 to 15% below the measured edge of absorption, by our tests."], "caution": "Some of these results are doubtful; see the notes after them.", "values": {"electron_mass_mₑ": 2.1, "electron_masses_by_direction_mₑ": {"at 4° from c": 1.0, "at 8° from the normal to the ac plane": 2.5, "normal to the bc plane": "over 50"}, "electron_density_of_states_mass_mₑ": 3.8, "effective_density_of_conduction_states_at_300_K_per_cm3": 1.8e+20, "conduction_bottom_at": "zone-boundary point k = (0.5, 0, 0)", "distance_to_the_next_conduction_band_eV": 0.1, "hole_mass_mₑ": 3.8, "hole_masses_by_direction_mₑ": {"at 17° from b": 1.9, "at 12° from c": 5.9, "at 18° from the normal to the bc plane": 12}, "hole_density_of_states_mass_mₑ": 5.9, "effective_density_of_valence_states_at_300_K_per_cm3": 3.6e+20, "valence_top_at": "Γ", "distance_to_the_next_valence_band_eV": 0.01}, "structure": {"cell": {"a": 6.329, "b": 6.445, "c": 7.541, "alpha": 73.21, "beta": 89.73, "gamma": 82.4}, "sites": [["Y", "2i", 0.2638, 0.4579, 0.3911], ["Y", "2i", 0.2634, 0.4631, 0.8838], ["Y", "2i", 0.4547, 0.993, 0.25], ["Nb", "1a", 0, 0, 0], ["Nb", "1b", 0, 0, 0.5], ["O", "2i", 0.0746, 0.6672, 0.6054], ["O", "2i", 0.0785, 0.6774, 0.0528], ["O", "2i", 0.0879, 0.9572, 0.2618], ["O", "2i", 0.2904, 0.0684, 0.5175], ["O", "2i", 0.2914, 0.071, 0.9492], ["O", "2i", 0.4426, 0.3476, 0.1649], ["O", "2i", 0.4602, 0.3609, 0.6594]], "relaxed_in": "r²SCAN", "starting_structure": "a guess, made by putting other elements into another crystal's structure, and relaxing or resizing it with learned potentials"}, "ground_state": {"method": "r²SCAN", "program": "dft", "energy_above_hull_meV_per_atom": 7, "magnetic_order": "none"}, "notes_on_the_results": {"notes": ["Electrons, whose edge lies at the zone-boundary point k = (0.5, 0, 0): 1.00 mₑ at 4° from c, 2.49 at 8° from the normal to the ac plane and 110 normal to the bc plane, with a harmonic mean of 2.13. Their density-of-states mass, with all bands and valleys, is 3.76 mₑ. At the edge's own wavevector, the next band lies 0.44 eV higher. Among the states within 0.1 eV of the edge, that vertical distance falls to about 0.10 eV."], "on_the_method": {"known_error": "We have no test on bands as narrow as its holes', whose masses depend strongly on the functional, and whose real carriers often hop as small polarons, while in our tests the electrons' masses of 12 semiconductors were 8% off HSE06's."}}, "run_times": {"this_property": ["r²SCAN single point with band energies, 5 runs (22 atoms, 36 k-points): from 9 s (bands at 99 k-points) to 32 s (bands at 287 k-points) on 16 vCPUs (AMD EPYC), summing to 1.8 min.", "r²SCAN single point with band energies (22 atoms, 36 k-points, bands at 1 k-point): 24 s on 4 vCPUs (Intel Xeon).", "BoltzTraP2, band interpolation and Boltzmann transport (22 atoms, 8 bands, 624 irreducible k-points): 15 s on 4 vCPUs (AMD EPYC).", "Together these used 31 vCPU-minutes."]}}